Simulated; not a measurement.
{"series": "Reactions with CH3SH in the gas: protolysis, by its H–CH3S, at a precursor's MeCp", "what_changes": "the precursor, which may be a fragment of one or the product of its earlier exchanges, and may never have been made", "about": "These values are gathered from the members' own records, and the series may have further members that aren't given here. A pair of members is compared in the methods that have both. The methods disagree on it if two put it in opposite orders, each by more than any stated margin, and it's otherwise too close to tell if one is within that margin. Signs are counted likewise. A percentage is null where the mean size is within the margin. Agreement between methods doesn't show that they're right.", "quantities": [{"quantity": "the reaction's enthalpy at 298 K, in kJ/mol", "methods_and_checks": ["Single points in def2-TZVPD in PySCF, on ωB97X-D3(BJ) structures (or in a few cases ωB97X-V's) that the learned potential OrbMol-v2 proposed, with harmonic thermal terms. Each is one reaction of free molecules in the gas, which was listed by rule, and the pair may react faster in another way. Against measurements on small molecules, ωB97M-V missed three of our five marks. Its reaction enthalpies are off by 7 kJ/mol on average (8%) in 27 cases with no transition metal, which passed, and by 20 (24%) in 14 with one, which missed. Its 16 rates of abstraction are off threefold on average, which passed. Its 12 other rates are off twentyfold, and their changes between like cases by 106%, which missed. The worst are its only two of transition metals: Ti(NMe2)4 with NH3 is ten million times too slow, for no known reason, and Fe(CO)4 with H2, which changes spin, 20,000 times too fast. Its 20 activation energies are off by 7 kJ/mol (42%), which missed. In that order CCSD(T), which lacks that Ti case, is off by 6%, 16%, elevenfold, eightfold and 21%. Four more cases have no calculated rate. Nearly all the rates are of silanes and germanes, and none is of Mo, W, Ru, Rh or Ir, nor of an exchange between centres, a silylation, an addition to an oxo or a transfer of O."], "members": [{"member": "Pt(MeCp)(CH3)3 + CH3SH → Pt(CH3S)(CH3)3 + MeCpH (MeCp is methylcyclopentadienyl, C6H7)", "note": "Its own record has doubts.", "ωB97M-V": 90.2, "PW6B95-D3(BJ)": 80.0, "PBE0-D3(BJ)": 74.2, "r²SCAN-D4": 64.3}, {"member": "Rh(MeCp)(chd) + CH3SH → Rh(CH3S)(chd) + MeCpH (MeCp is methylcyclopentadienyl, C6H7) (chd is 1,3-cyclohexadiene, C6H8)", "note": "Its own record has doubts.", "ωB97M-V": 127.0, "PW6B95-D3(BJ)": 121.2, "PBE0-D3(BJ)": 118.6, "r²SCAN-D4": 114.0}], "agreement": {"margin": 4.0, "all methods": {"on_each_member's_sign": {"agree": 2, "disagree": 0}, "on_each_pair's_order": {"agree": 1, "disagree": 0}}, "PW6B95-D3(BJ) against ωB97M-V": {"on_each_member's_sign": {"agree": 2, "disagree": 0}, "on_each_pair's_order": {"agree": 1, "disagree": 0}, "mean_difference": -8.0, "mean_absolute_difference_as_percent_of_the_mean_size": 7.4, "mean_absolute_difference_in_changes_between_members_as_percent_of_their_mean_size": 12.0}, "PBE0-D3(BJ) against ωB97M-V": {"on_each_member's_sign": {"agree": 2, "disagree": 0}, "on_each_pair's_order": {"agree": 1, "disagree": 0}, "mean_difference": -12.2, "mean_absolute_difference_as_percent_of_the_mean_size": 11.2, "mean_absolute_difference_in_changes_between_members_as_percent_of_their_mean_size": 20.7}, "r²SCAN-D4 against ωB97M-V": {"on_each_member's_sign": {"agree": 2, "disagree": 0}, "on_each_pair's_order": {"agree": 1, "disagree": 0}, "mean_difference": -19.5, "mean_absolute_difference_as_percent_of_the_mean_size": 17.9, "mean_absolute_difference_in_changes_between_members_as_percent_of_their_mean_size": 35.1}}}, {"quantity": "the enthalpy of the fastest path's highest saddle over the free reactants at 298 K, in kJ/mol", "methods_and_checks": ["Single points in def2-TZVPD in PySCF, on ωB97X-D3(BJ) structures (or in a few cases ωB97X-V's) that the learned potential OrbMol-v2 proposed, with harmonic thermal terms. Each is one reaction of free molecules in the gas, which was listed by rule, and the pair may react faster in another way. Against measurements on small molecules, ωB97M-V missed three of our five marks. Its reaction enthalpies are off by 7 kJ/mol on average (8%) in 27 cases with no transition metal, which passed, and by 20 (24%) in 14 with one, which missed. Its 16 rates of abstraction are off threefold on average, which passed. Its 12 other rates are off twentyfold, and their changes between like cases by 106%, which missed. The worst are its only two of transition metals: Ti(NMe2)4 with NH3 is ten million times too slow, for no known reason, and Fe(CO)4 with H2, which changes spin, 20,000 times too fast. Its 20 activation energies are off by 7 kJ/mol (42%), which missed. In that order CCSD(T), which lacks that Ti case, is off by 6%, 16%, elevenfold, eightfold and 21%. Four more cases have no calculated rate. Nearly all the rates are of silanes and germanes, and none is of Mo, W, Ru, Rh or Ir, nor of an exchange between centres, a silylation, an addition to an oxo or a transfer of O."], "members": [{"member": "Pt(MeCp)(CH3)3 + CH3SH → Pt(CH3S)(CH3)3 + MeCpH (MeCp is methylcyclopentadienyl, C6H7)", "note": "Its own record has doubts.", "ωB97M-V": 52.1, "PW6B95-D3(BJ)": 42.4, "PBE0-D3(BJ)": 20.4, "r²SCAN-D4": 8.3}, {"member": "Rh(MeCp)(chd) + CH3SH → Rh(CH3S)(chd) + MeCpH (MeCp is methylcyclopentadienyl, C6H7) (chd is 1,3-cyclohexadiene, C6H8)", "note": "Its own record has doubts.", "ωB97M-V": 92.1, "PW6B95-D3(BJ)": 84.8, "PBE0-D3(BJ)": 64.5, "r²SCAN-D4": 53.5}], "agreement": {"margin": 4.0, "all methods": {"on_each_member's_sign": {"agree": 2, "disagree": 0}, "on_each_pair's_order": {"agree": 1, "disagree": 0}}, "PW6B95-D3(BJ) against ωB97M-V": {"on_each_member's_sign": {"agree": 2, "disagree": 0}, "on_each_pair's_order": {"agree": 1, "disagree": 0}, "mean_difference": -8.5, "mean_absolute_difference_as_percent_of_the_mean_size": 11.8, "mean_absolute_difference_in_changes_between_members_as_percent_of_their_mean_size": 6.0}, "PBE0-D3(BJ) against ωB97M-V": {"on_each_member's_sign": {"agree": 2, "disagree": 0}, "on_each_pair's_order": {"agree": 1, "disagree": 0}, "mean_difference": -29.6, "mean_absolute_difference_as_percent_of_the_mean_size": 41.1, "mean_absolute_difference_in_changes_between_members_as_percent_of_their_mean_size": 10.3}, "r²SCAN-D4 against ωB97M-V": {"on_each_member's_sign": {"agree": 2, "disagree": 0}, "on_each_pair's_order": {"agree": 1, "disagree": 0}, "mean_difference": -41.2, "mean_absolute_difference_as_percent_of_the_mean_size": 57.1, "mean_absolute_difference_in_changes_between_members_as_percent_of_their_mean_size": 13.0}}}]}